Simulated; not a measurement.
{"material": "P-3m1 La₂O₂S(01-11) on Pbam Bi₂Al₄O₉(001)", "family": "junctions of semiconductors and insulators", "design": {"substrate": "Bi2Al4O9", "film": "La2O2S", "fit": 1}, "method": "One abrupt interface between two stoichiometric slabs in vacuum, at 0 K, with the film strained to the substrate. Indices are on the axes of each space group's standard setting. Each crystal was relaxed beforehand in r²SCAN+rVV10 in VASP. The learned potential PET-MAD ranked its faces and endings, and with D3 chose the arrangement, and but for magnetic metals and some other magnets set the film's thinning and inner displacements and each slab's far face, which DFT holds as they are. r²SCAN+rVV10 in our DFT code (PAW, 480 eV, dipole correction) relaxed up to 6 Å on each side of the interface, and the same atoms of each slab alone, for up to three pairs of endings. The values are those of the pair with the highest work of separation less the cost of its two cuts, which is the potential's less what the bare slabs gain in DFT. Band edges are those of the unstrained bulk crystals in HSE06, plus any spin–orbit shift from r²SCAN in VASP, lined up by the atoms' potentials in each slab's middle, and followed to the interface along any field there.", "check_against_measurements": {"summary": "The valence offsets were compared with published measurements on 103 pairs, whatever face was measured, and the conduction offsets on 40, many of them derived from measured gaps. They were 0.91 and 0.93 eV off (root mean square). Half of the valence offsets were within 0.38 eV, but 19 missed by over 1 eV, and the worst by 3.9 eV. Sorted afterwards, those with a face that is said to be made neutral by a partly filled plane, or with a warning of a field, did no better than predicting no change, and those with a gap of over 6 eV were about 1.2 eV off. The work and the dipole are unchecked. About a fifth of the library was added after this comparison: most of its magnets, ordered alloys and semimetals, every crystal of over 24 atoms, and those with Pr, Nd or a noble gas.", "properties": {"valence offset": {"bar": "missed, with a mean error in a change of 0.92 eV, against a bar of 0.35 and 1.76 for predicting no change", "least_change_taken_as_resolved": "0.95 eV"}, "conduction offset": {"bar": "missed, with a mean error in a change of 0.70 eV, against a bar of 0.35 and 1.42 for predicting no change", "least_change_taken_as_resolved": "0.95 eV"}}}, "warnings": ["Only those faces of Bi₂Al₄O₉ that have small cells were tried, so it may have one of lower energy.", "Nothing tests how far the two crystals would react in time, or whether this interface could be grown. Other faces, endings or oxygen contents can give very different values."], "caution": "Some of these results are doubtful; see the notes after them.", "substrate": {"formula": "Bi2Al4O9", "space_group": "Pbam", "lattice_lengths_A": [7.695, 8.102, 5.677], "face": "(001)", "cells_in_the_ending": 1, "outer_planes_before_relaxing": "Bi₂O₂, Al₂O₄ at 1.4 Å, Al₄O₆ at 2.8 Å (the cut goes through a plane of Bi₄O₄, and leaves it partly filled, with Bi₂O₂)", "on_the_relaxed_bare_face": "each element's outermost atom lies at a depth of 0.0 Å for O, 0.1 Å for Bi and 1.6 Å for Al", "hse06_gap_eV": 3.86, "r2scan_rvv10_gap_without_spin_orbit_coupling_eV": 3.17, "spin_orbit_coupling_included": true, "bare_ionisation_energy_eV": 5.95, "bare_electron_affinity_eV": 2.09}, "film": {"formula": "La2O2S", "space_group": "P-3m1", "lattice_lengths_A": [4.042, 4.042, 6.931], "face": "(01-11)", "cells_in_the_ending": 1, "outer_planes_before_relaxing": "O, LaS at 0.8 Å, La at 1.1 Å, O at 1.8 Å", "on_the_relaxed_bare_face": "each element's outermost atom lies at a depth of 0.0 Å for O, 0.5 Å for La and 0.6 Å for S", "note": "The lattice lengths are the unstrained crystal's, and the bare levels the strained film's.", "hse06_gap_eV": 4.08, "r2scan_rvv10_gap_without_spin_orbit_coupling_eV": 3.34, "spin_orbit_coupling_included": true, "bare_ionisation_energy_eV": 5.69, "bare_electron_affinity_eV": 1.6}, "fit": "4 cells of La₂O₂S(01-11) on 2 of Bi₂Al₄O₉(001), with [2-1-10] along [010], in 124.7 Å² and 360 atoms; the film is strained by +0.2% and −0.9% in the plane and +0.4% along its normal", "values": {"valence_offset_eV": 0.47, "conduction_offset_eV": 0.7, "work_of_separation_J_per_m2": 0.42, "shortest_distance_across_A": 2.72, "interface_dipole_eV": 0.21, "alignment": "staggered (type II), with the lower conduction edge in Bi₂Al₄O₉ and the higher valence edge in La₂O₂S"}, "standard_errors": {}, "definitions": {"valence_offset_eV": "The film's valence edge less the substrate's.", "conduction_offset_eV": "The film's conduction edge less the substrate's.", "work_of_separation_J_per_m2": "The energy to part the interface into two relaxed slabs, with the film still strained.", "shortest_distance_across_A": "The shortest distance between an atom of the substrate and one of the film.", "interface_dipole_eV": "How far joining raises the film's levels against the substrate's, from where a common vacuum level puts them."}, "search": ["the learned potential PET-MAD, with D3's dispersion, relaxed 32 placings, and has a work of separation of 0.50 J/m² for this one", "Bi₂Al₄O₉ ends, before relaxing and in one cell of its face, in Bi₂O₂, Al₂O₄ at 1.4 Å, Al₄O₆ at 2.8 Å (the cut goes through a plane of Bi₄O₄, and leaves it partly filled, with Bi₂O₂)", "La₂O₂S ends, before relaxing and in one cell of its face, in O, LaS at 0.8 Å, La at 1.1 Å, O at 1.8 Å"], "other_endings": [], "bonding": "shortest distance across 2.72 Å (La–O, the film's atom first); contacts within 1.17 times their covalent radii and 0.7 Å of both atoms' shortest: La–O 3.2 per nm² at 2.72–2.78 Å, S–Bi 1.6 per nm² at 2.91–2.94 Å, La–Bi 1.6 per nm² at 3.38–3.44 Å", "structure": {"cell_A": [[0.0, 8.102, 0.0], [-15.391, 0.0, 0.0], [0.0, 0.0, 56.0]], "symbols": "Bi Bi O O O O O O Al Al Al Al Al Al O O O O O O Al Al O O O O Bi Bi Bi Bi O O O O O O O O Al Al Al Al Al Al O O O O O O Al Al O O O O Bi Bi Bi Bi O O O O O O O O Al Al Al Al Al Al O O O O O O Al Al O O O O Bi Bi Bi Bi O O O O O O O O Al Al Al Al Al Al O O O O O O Al Al O O O O Bi Bi O O Bi Bi O O O O O O Al Al Al Al Al Al O O O O O O Al Al O O O O Bi Bi Bi Bi O O O O O O O O Al Al Al Al Al Al O O O O O O Al Al O O O O Bi Bi Bi Bi O O O O O O O O Al Al Al Al Al Al O O O O O O Al Al O O O O Bi Bi Bi Bi O O O O O O O O Al Al Al Al Al Al O O O O O O Al Al O O O O Bi Bi O O O La S La O O La S La O O La S La O O La S La O O La S La O O La S La O O La S La O O La S La O O La S La O O La S La O O La S La O O La S La O O La S La O O La S La O O La S La O O La S La O O La S La O O La S La O O La S La O O La S La O O La S La O O La S La O O La S La O O La S La O", "substrate_atoms": 240, "positions_from_the_learned_potential_A": [[-1.02, 5.65, 7.38], [-2.82, 1.59, 7.38], [-1.05, 7.71, 7.26], [-2.8, 3.66, 7.26], [-1.13, 1.71, 8.68], [-7.1, 6.31, 8.64], [-2.72, 5.76, 8.68], [-4.44, 2.25, 8.64], [-7.94, 0.03, 8.82], [-3.6, 4.07, 8.82], [-1.06, 2.75, 10.14], [-6.52, 5.35, 10.04], [-5.02, 1.3, 10.04], [-2.78, 6.8, 10.15], [-7.59, 4.0, 10.28], [-3.96, 8.05, 10.29], [-1.18, 7.49, 10.21], [-6.7, 0.72, 9.95], [-4.85, 4.77, 9.95], [-2.67, 3.43, 10.21], [-7.69, 0.01, 11.48], [-3.85, 4.06, 11.47], [-6.67, 6.47, 11.44], [-0.93, 1.68, 11.55], [-4.88, 2.42, 11.44], [-2.92, 5.73, 11.55], [-1.28, 5.39, 12.93], [-6.41, 2.71, 12.93], [-5.13, 6.76, 12.93], [-2.56, 1.34, 12.93], [-1.1, 7.55, 12.93], [-6.59, 0.55, 12.93], [-4.95, 4.61, 12.93], [-2.75, 3.5, 12.93], [-0.97, 1.67, 14.35], [-6.72, 6.43, 14.35], [-2.87, 5.72, 14.35], [-4.82, 2.38, 14.35], [-7.7, 0.0, 14.41], [-3.85, 4.05, 14.41], [-1.14, 2.74, 15.77], [-6.55, 5.36, 15.77], [-4.99, 1.31, 15.77], [-2.7, 6.79, 15.77], [-7.7, 4.05, 15.77], [-3.85, 0.0, 15.77], [-1.06, 7.4, 15.77], [-6.64, 0.71, 15.77], [-4.91, 4.76, 15.77], [-2.79, 3.34, 15.77], [-7.7, 0.0, 17.13], [-3.85, 4.05, 17.13], [-6.72, 6.43, 17.19], [-0.97, 1.67, 17.19], [-4.82, 2.38, 17.19], [-2.87, 5.72, 17.19], [-1.28, 5.39, 18.61], [-6.41, 2.71, 18.61], [-5.13, 6.76, 18.61], [-2.56, 1.34, 18.61], [-1.1, 7.55, 18.61], [-6.59, 0.55, 18.61], [-4.95, 4.61, 18.61], [-2.75, 3.5, 18.61], [-0.97, 1.67, 20.03], [-6.72, 6.43, 20.03], [-2.87, 5.72, 20.03], [-4.82, 2.38, 20.03], [-7.7, 0.0, 20.08], [-3.85, 4.05, 20.08], [-1.14, 2.74, 21.44], [-6.55, 5.36, 21.44], [-4.99, 1.31, 21.44], [-2.7, 6.79, 21.44], [-7.7, 4.05, 21.44], [-3.85, 0.0, 21.44], [-1.06, 7.4, 21.44], [-6.64, 0.71, 21.44], [-4.91, 4.76, 21.44], [-2.79, 3.34, 21.44], [-7.7, 0.0, 22.81], [-3.85, 4.05, 22.81], [-6.72, 6.43, 22.86], [-0.97, 1.67, 22.86], [-4.82, 2.38, 22.86], [-2.87, 5.72, 22.86], [-1.27, 5.37, 24.24], [-6.41, 2.72, 24.26], [-5.14, 6.77, 24.27], [-2.57, 1.31, 24.27], [-1.1, 7.54, 24.31], [-6.62, 0.56, 24.28], [-4.93, 4.61, 24.26], [-2.73, 3.47, 24.27], [-0.99, 1.67, 25.73], [-6.76, 6.39, 25.65], [-2.78, 5.63, 25.74], [-4.8, 2.34, 25.64], [-7.71, 8.07, 25.72], [-3.84, 4.02, 25.69], [-1.17, 2.75, 27.13], [-6.64, 5.28, 27.03], [-4.92, 1.22, 27.01], [-2.66, 6.77, 27.12], [-7.8, 4.03, 26.86], [-3.76, 8.07, 26.81], [-1.02, 7.44, 27.26], [-6.52, 0.53, 27.04], [-5.03, 4.6, 27.0], [-2.84, 3.29, 27.15], [-7.54, 7.98, 28.38], [-4.01, 3.93, 28.31], [-6.63, 6.25, 28.55], [-0.77, 1.81, 28.55], [-4.91, 2.19, 28.52], [-3.21, 5.75, 28.48], [-6.62, 2.31, 29.78], [-4.86, 6.34, 29.76], [-6.95, 0.21, 30.05], [-4.6, 4.24, 29.96], [-8.72, 5.65, 7.38], [-10.52, 1.59, 7.38], [-8.74, 7.71, 7.26], [-10.5, 3.66, 7.26], [-8.82, 1.71, 8.68], [-14.8, 6.31, 8.64], [-10.41, 5.76, 8.68], [-12.13, 2.25, 8.64], [-0.25, 0.03, 8.82], [-11.3, 4.07, 8.82], [-8.76, 2.75, 10.14], [-14.22, 5.35, 10.04], [-12.71, 1.3, 10.04], [-10.48, 6.8, 10.15], [-15.28, 4.0, 10.28], [-11.66, 8.05, 10.29], [-8.87, 7.49, 10.21], [-14.39, 0.72, 9.95], [-12.55, 4.77, 9.95], [-10.37, 3.43, 10.21], [-15.39, 0.01, 11.48], [-11.55, 4.06, 11.47], [-14.36, 6.47, 11.44], [-8.62, 1.68, 11.55], [-12.57, 2.42, 11.44], [-10.61, 5.73, 11.55], [-8.98, 5.39, 12.93], [-14.11, 2.71, 12.93], [-12.83, 6.76, 12.93], [-10.26, 1.34, 12.93], [-8.8, 7.55, 12.93], [-14.29, 0.55, 12.93], [-12.64, 4.61, 12.93], [-10.44, 3.5, 12.93], [-8.67, 1.67, 14.35], [-14.42, 6.43, 14.35], [-10.57, 5.72, 14.35], [-12.52, 2.38, 14.35], [0.0, 0.0, 14.41], [-11.54, 4.05, 14.41], [-8.84, 2.74, 15.77], [-14.25, 5.36, 15.77], [-12.69, 1.31, 15.77], [-10.4, 6.79, 15.77], [0.0, 4.05, 15.77], [-11.54, 0.0, 15.77], [-8.75, 7.4, 15.77], [-14.33, 0.71, 15.77], [-12.6, 4.76, 15.77], [-10.49, 3.34, 15.77], [0.0, 0.0, 17.13], [-11.54, 4.05, 17.13], [-14.42, 6.43, 17.19], [-8.67, 1.67, 17.19], [-12.52, 2.38, 17.19], [-10.57, 5.72, 17.19], [-8.98, 5.39, 18.61], [-14.11, 2.71, 18.61], [-12.83, 6.76, 18.61], [-10.26, 1.34, 18.61], [-8.8, 7.55, 18.61], [-14.29, 0.55, 18.61], [-12.64, 4.61, 18.61], [-10.44, 3.5, 18.61], [-8.67, 1.67, 20.03], [-14.42, 6.43, 20.03], [-10.57, 5.72, 20.03], [-12.52, 2.38, 20.03], [0.0, 0.0, 20.08], [-11.54, 4.05, 20.08], [-8.84, 2.74, 21.44], [-14.25, 5.36, 21.44], [-12.69, 1.31, 21.44], [-10.4, 6.79, 21.44], [0.0, 4.05, 21.44], [-11.54, 0.0, 21.44], [-8.75, 7.4, 21.44], [-14.33, 0.71, 21.44], [-12.6, 4.76, 21.44], [-10.49, 3.34, 21.44], [0.0, 0.0, 22.81], [-11.54, 4.05, 22.81], [-14.42, 6.43, 22.86], [-8.67, 1.67, 22.86], [-12.52, 2.38, 22.86], [-10.57, 5.72, 22.86], [-8.97, 5.36, 24.27], [-14.09, 2.71, 24.28], [-12.84, 6.76, 24.29], [-10.27, 1.32, 24.26], [-8.81, 7.53, 24.29], [-14.3, 0.56, 24.28], [-12.64, 4.62, 24.28], [-10.44, 3.49, 24.32], [-8.75, 1.59, 25.77], [-14.46, 6.46, 25.72], [-10.54, 5.71, 25.74], [-12.48, 2.41, 25.72], [-15.39, 0.02, 25.77], [-11.54, 4.07, 25.77], [-8.88, 2.71, 27.17], [-14.33, 5.46, 27.18], [-12.6, 1.39, 27.16], [-10.36, 6.79, 27.15], [-0.02, 4.09, 27.2], [-11.51, 0.03, 27.18], [-8.7, 7.35, 27.19], [-14.23, 0.73, 27.09], [-12.69, 4.81, 27.08], [-10.54, 3.35, 27.28], [-15.27, 0.14, 28.46], [-11.67, 4.21, 28.45], [-14.37, 6.55, 28.63], [-8.31, 1.71, 28.53], [-12.61, 2.5, 28.62], [-10.72, 5.83, 28.58], [-14.48, 2.83, 29.6], [-12.46, 6.92, 29.58], [-14.53, 0.73, 30.07], [-12.45, 4.82, 30.01], [-8.91, 5.37, 48.74], [-7.83, 3.34, 48.21], [-5.5, 5.37, 48.16], [-10.98, 5.37, 47.78], [-9.94, 3.35, 47.03], [-7.31, 3.34, 45.87], [-6.22, 5.37, 45.13], [-11.68, 5.37, 44.92], [-9.43, 3.34, 44.73], [-8.35, 5.36, 44.02], [-5.74, 5.39, 42.74], [-12.35, 5.39, 41.98], [-10.11, 3.35, 41.81], [-7.87, 5.36, 41.64], [-6.78, 3.34, 40.88], [-11.87, 5.39, 39.6], [-10.79, 3.36, 38.84], [-8.55, 5.37, 38.67], [-6.31, 3.34, 38.5], [-12.92, 3.34, 37.74], [-10.32, 3.33, 36.48], [-9.26, 5.39, 35.72], [-7.02, 3.37, 35.6], [-12.46, 3.31, 35.36], [-11.38, 5.32, 34.63], [-8.77, 5.41, 33.4], [-7.76, 3.41, 32.8], [-5.46, 1.45, 32.44], [-10.91, 5.27, 32.2], [-9.77, 3.31, 31.73], [-1.21, 7.4, 48.74], [-0.13, 5.37, 48.21], [-13.19, 7.39, 48.16], [-3.28, 7.4, 47.78], [-2.25, 5.37, 47.03], [-15.0, 5.37, 45.87], [-13.92, 7.39, 45.13], [-3.98, 7.4, 44.92], [-1.73, 5.37, 44.73], [-0.65, 7.39, 44.02], [-13.44, 7.42, 42.74], [-4.66, 7.41, 41.98], [-2.42, 5.37, 41.81], [-0.17, 7.39, 41.64], [-14.48, 5.36, 40.88], [-4.18, 7.42, 39.6], [-3.09, 5.39, 38.84], [-0.85, 7.4, 38.67], [-14.0, 5.36, 38.5], [-5.22, 5.36, 37.74], [-2.63, 5.38, 36.49], [-1.53, 7.41, 35.79], [-14.7, 5.36, 35.56], [-4.76, 5.4, 35.38], [-3.66, 7.44, 34.7], [-1.02, 7.38, 33.48], [-0.04, 5.34, 32.66], [-13.22, 3.19, 32.47], [-3.14, 7.47, 32.4], [-2.15, 5.45, 31.76], [-8.91, 1.32, 48.74], [-7.83, 7.4, 48.21], [-5.5, 1.32, 48.16], [-10.98, 1.32, 47.78], [-9.94, 7.4, 47.03], [-7.31, 7.39, 45.87], [-6.22, 1.32, 45.13], [-11.68, 1.32, 44.92], [-9.43, 7.39, 44.73], [-8.35, 1.31, 44.02], [-5.74, 1.34, 42.74], [-12.35, 1.34, 41.98], [-10.11, 7.4, 41.81], [-7.87, 1.31, 41.64], [-6.78, 7.39, 40.88], [-11.87, 1.34, 39.6], [-10.79, 7.41, 38.84], [-8.55, 1.32, 38.67], [-6.31, 7.39, 38.5], [-12.92, 7.39, 37.74], [-10.34, 7.39, 36.48], [-9.25, 1.3, 35.73], [-7.0, 7.42, 35.54], [-12.45, 7.36, 35.35], [-11.36, 1.28, 34.61], [-8.75, 1.31, 33.4], [-7.77, 7.47, 32.46], [-5.57, 5.51, 32.5], [-10.88, 1.31, 32.24], [-9.93, 7.38, 31.65], [-1.21, 3.34, 48.74], [-0.13, 1.32, 48.21], [-13.19, 3.34, 48.16], [-3.28, 3.34, 47.78], [-2.25, 1.32, 47.03], [-15.0, 1.32, 45.87], [-13.92, 3.34, 45.13], [-3.98, 3.34, 44.92], [-1.73, 1.32, 44.73], [-0.65, 3.34, 44.02], [-13.44, 3.37, 42.74], [-4.66, 3.36, 41.98], [-2.42, 1.32, 41.81], [-0.17, 3.34, 41.64], [-14.48, 1.31, 40.88], [-4.18, 3.37, 39.6], [-3.09, 1.34, 38.84], [-0.85, 3.35, 38.67], [-14.0, 1.31, 38.5], [-5.22, 1.31, 37.74], [-2.63, 1.36, 36.49], [-1.55, 3.35, 35.68], [-14.7, 1.3, 35.56], [-4.76, 1.37, 35.37], [-3.68, 3.39, 34.6], [-1.04, 3.36, 33.37], [-0.01, 1.23, 32.58], [-13.16, 7.26, 32.45], [-3.2, 3.41, 32.14], [-2.14, 1.33, 31.77]], "relaxed_positions_A": [[-1.02, 5.65, 7.38], [-2.82, 1.59, 7.38], [-1.05, 7.71, 7.26], [-2.8, 3.66, 7.26], [-1.13, 1.71, 8.68], [-7.1, 6.31, 8.64], [-2.72, 5.76, 8.68], [-4.44, 2.25, 8.64], [-7.94, 0.03, 8.82], [-3.6, 4.07, 8.82], [-1.06, 2.75, 10.14], [-6.52, 5.35, 10.04], [-5.02, 1.3, 10.04], [-2.78, 6.8, 10.15], [-7.59, 4.0, 10.28], [-3.96, 8.05, 10.29], [-1.18, 7.49, 10.21], [-6.7, 0.72, 9.95], [-4.85, 4.77, 9.95], [-2.67, 3.43, 10.21], [-7.69, 0.01, 11.48], [-3.85, 4.06, 11.47], [-6.67, 6.47, 11.44], [-0.93, 1.68, 11.55], [-4.88, 2.42, 11.44], [-2.92, 5.73, 11.55], [-1.28, 5.39, 12.93], [-6.41, 2.71, 12.93], [-5.13, 6.76, 12.93], [-2.56, 1.34, 12.93], [-1.1, 7.55, 12.93], [-6.59, 0.55, 12.93], [-4.95, 4.61, 12.93], [-2.75, 3.5, 12.93], [-0.97, 1.67, 14.35], [-6.72, 6.43, 14.35], [-2.87, 5.72, 14.35], [-4.82, 2.38, 14.35], [-7.7, 0.0, 14.41], [-3.85, 4.05, 14.41], [-1.14, 2.74, 15.77], [-6.55, 5.36, 15.77], [-4.99, 1.31, 15.77], [-2.7, 6.79, 15.77], [-7.7, 4.05, 15.77], [-3.85, 0.0, 15.77], [-1.06, 7.4, 15.77], [-6.64, 0.71, 15.77], [-4.91, 4.76, 15.77], [-2.79, 3.34, 15.77], [-7.7, 0.0, 17.13], [-3.85, 4.05, 17.13], [-6.72, 6.43, 17.19], [-0.97, 1.67, 17.19], [-4.82, 2.38, 17.19], [-2.87, 5.72, 17.19], [-1.28, 5.39, 18.61], [-6.41, 2.71, 18.61], [-5.13, 6.76, 18.61], [-2.56, 1.34, 18.61], [-1.1, 7.55, 18.61], [-6.59, 0.55, 18.61], [-4.95, 4.61, 18.61], [-2.75, 3.5, 18.61], [-0.97, 1.67, 20.03], [-6.72, 6.43, 20.03], [-2.87, 5.72, 20.03], [-4.82, 2.38, 20.03], [-7.7, 0.0, 20.08], [-3.85, 4.05, 20.08], [-1.14, 2.74, 21.44], [-6.55, 5.36, 21.44], [-4.99, 1.31, 21.44], [-2.7, 6.79, 21.44], [-7.7, 4.05, 21.44], [-3.85, 0.0, 21.44], [-1.06, 7.4, 21.44], [-6.64, 0.71, 21.44], [-4.91, 4.76, 21.44], [-2.79, 3.34, 21.44], [-7.7, 0.0, 22.81], [-3.85, 4.05, 22.81], [-6.72, 6.43, 22.86], [-0.97, 1.67, 22.86], [-4.82, 2.38, 22.86], [-2.87, 5.72, 22.86], [-1.27, 5.38, 24.26], [-6.41, 2.71, 24.27], [-5.13, 6.76, 24.28], [-2.57, 1.31, 24.28], [-1.11, 7.54, 24.31], [-6.6, 0.55, 24.27], [-4.94, 4.6, 24.26], [-2.72, 3.48, 24.27], [-0.98, 1.67, 25.72], [-6.75, 6.39, 25.64], [-2.79, 5.64, 25.74], [-4.8, 2.34, 25.63], [-7.7, 8.07, 25.72], [-3.84, 4.02, 25.69], [-1.16, 2.76, 27.12], [-6.64, 5.28, 27.02], [-4.9, 1.21, 27.0], [-2.66, 6.76, 27.13], [-7.8, 4.03, 26.8], [-3.74, 8.07, 26.76], [-1.02, 7.45, 27.25], [-6.51, 0.52, 27.04], [-5.03, 4.59, 27.0], [-2.83, 3.29, 27.14], [-7.54, 7.99, 28.38], [-4.0, 3.94, 28.32], [-6.65, 6.23, 28.54], [-0.75, 1.83, 28.54], [-4.87, 2.17, 28.51], [-3.21, 5.75, 28.48], [-6.57, 2.3, 29.8], [-4.89, 6.33, 29.78], [-6.92, 0.2, 30.05], [-4.64, 4.23, 29.95], [-8.72, 5.65, 7.38], [-10.52, 1.59, 7.38], [-8.74, 7.71, 7.26], [-10.5, 3.66, 7.26], [-8.82, 1.71, 8.68], [-14.8, 6.31, 8.64], [-10.41, 5.76, 8.68], [-12.13, 2.25, 8.64], [-0.25, 0.03, 8.82], [-11.3, 4.07, 8.82], [-8.76, 2.75, 10.14], [-14.22, 5.35, 10.04], [-12.71, 1.3, 10.04], [-10.48, 6.8, 10.15], [-15.28, 4.0, 10.28], [-11.66, 8.05, 10.29], [-8.87, 7.49, 10.21], [-14.39, 0.72, 9.95], [-12.55, 4.77, 9.95], [-10.37, 3.43, 10.21], [-15.39, 0.01, 11.48], [-11.55, 4.06, 11.47], [-14.36, 6.47, 11.44], [-8.62, 1.68, 11.55], [-12.57, 2.42, 11.44], [-10.61, 5.73, 11.55], [-8.98, 5.39, 12.93], [-14.11, 2.71, 12.93], [-12.83, 6.76, 12.93], [-10.26, 1.34, 12.93], [-8.8, 7.55, 12.93], [-14.29, 0.55, 12.93], [-12.64, 4.61, 12.93], [-10.44, 3.5, 12.93], [-8.67, 1.67, 14.35], [-14.42, 6.43, 14.35], [-10.57, 5.72, 14.35], [-12.52, 2.38, 14.35], [0.0, 0.0, 14.41], [-11.54, 4.05, 14.41], [-8.84, 2.74, 15.77], [-14.25, 5.36, 15.77], [-12.69, 1.31, 15.77], [-10.4, 6.79, 15.77], [0.0, 4.05, 15.77], [-11.54, 0.0, 15.77], [-8.75, 7.4, 15.77], [-14.33, 0.71, 15.77], [-12.6, 4.76, 15.77], [-10.49, 3.34, 15.77], [0.0, 0.0, 17.13], [-11.54, 4.05, 17.13], [-14.42, 6.43, 17.19], [-8.67, 1.67, 17.19], [-12.52, 2.38, 17.19], [-10.57, 5.72, 17.19], [-8.98, 5.39, 18.61], [-14.11, 2.71, 18.61], [-12.83, 6.76, 18.61], [-10.26, 1.34, 18.61], [-8.8, 7.55, 18.61], [-14.29, 0.55, 18.61], [-12.64, 4.61, 18.61], [-10.44, 3.5, 18.61], [-8.67, 1.67, 20.03], [-14.42, 6.43, 20.03], [-10.57, 5.72, 20.03], [-12.52, 2.38, 20.03], [0.0, 0.0, 20.08], [-11.54, 4.05, 20.08], [-8.84, 2.74, 21.44], [-14.25, 5.36, 21.44], [-12.69, 1.31, 21.44], [-10.4, 6.79, 21.44], [0.0, 4.05, 21.44], [-11.54, 0.0, 21.44], [-8.75, 7.4, 21.44], [-14.33, 0.71, 21.44], [-12.6, 4.76, 21.44], [-10.49, 3.34, 21.44], [0.0, 0.0, 22.81], [-11.54, 4.05, 22.81], [-14.42, 6.43, 22.86], [-8.67, 1.67, 22.86], [-12.52, 2.38, 22.86], [-10.57, 5.72, 22.86], [-8.97, 5.36, 24.28], [-14.09, 2.71, 24.29], [-12.84, 6.76, 24.3], [-10.26, 1.33, 24.28], [-8.82, 7.53, 24.28], [-14.28, 0.56, 24.28], [-12.64, 4.61, 24.28], [-10.43, 3.49, 24.31], [-8.74, 1.59, 25.76], [-14.46, 6.47, 25.71], [-10.54, 5.71, 25.73], [-12.48, 2.42, 25.71], [-15.38, 0.03, 25.77], [-11.54, 4.08, 25.77], [-8.88, 2.71, 27.16], [-14.33, 5.46, 27.17], [-12.59, 1.39, 27.15], [-10.36, 6.8, 27.15], [-0.03, 4.1, 27.11], [-11.48, 0.05, 27.1], [-8.69, 7.35, 27.18], [-14.22, 0.73, 27.08], [-12.69, 4.8, 27.07], [-10.53, 3.37, 27.26], [-15.27, 0.16, 28.46], [-11.65, 4.23, 28.45], [-14.37, 6.56, 28.61], [-8.3, 1.72, 28.53], [-12.59, 2.5, 28.6], [-10.72, 5.85, 28.57], [-14.43, 2.83, 29.61], [-12.48, 6.93, 29.6], [-14.51, 0.74, 30.07], [-12.46, 4.83, 30.0], [-8.95, 5.37, 48.8], [-7.88, 3.34, 48.26], [-5.54, 5.37, 48.22], [-11.02, 5.37, 47.83], [-9.99, 3.35, 47.09], [-7.36, 3.34, 45.92], [-6.27, 5.37, 45.18], [-11.73, 5.37, 44.97], [-9.48, 3.34, 44.78], [-8.39, 5.36, 44.07], [-5.79, 5.39, 42.79], [-12.4, 5.39, 42.03], [-10.16, 3.35, 41.86], [-7.92, 5.36, 41.69], [-6.83, 3.34, 40.93], [-11.92, 5.39, 39.65], [-10.83, 3.36, 38.89], [-8.59, 5.37, 38.72], [-6.35, 3.34, 38.55], [-12.96, 3.34, 37.8], [-10.35, 3.33, 36.51], [-9.28, 5.39, 35.76], [-7.04, 3.37, 35.62], [-12.48, 3.31, 35.41], [-11.41, 5.32, 34.64], [-8.77, 5.41, 33.42], [-7.76, 3.41, 32.82], [-5.47, 1.44, 32.43], [-10.9, 5.27, 32.23], [-9.77, 3.3, 31.74], [-1.26, 7.4, 48.8], [-0.18, 5.37, 48.26], [-13.24, 7.39, 48.22], [-3.33, 7.4, 47.83], [-2.29, 5.37, 47.09], [-15.05, 5.37, 45.92], [-13.96, 7.39, 45.18], [-4.03, 7.4, 44.97], [-1.78, 5.37, 44.78], [-0.7, 7.39, 44.07], [-13.49, 7.42, 42.79], [-4.7, 7.41, 42.03], [-2.46, 5.37, 41.86], [-0.22, 7.39, 41.69], [-14.53, 5.36, 40.93], [-4.23, 7.42, 39.65], [-3.14, 5.39, 38.89], [-0.9, 7.4, 38.72], [-14.05, 5.36, 38.55], [-5.27, 5.36, 37.8], [-2.65, 5.38, 36.52], [-1.55, 7.41, 35.83], [-14.72, 5.35, 35.58], [-4.78, 5.4, 35.42], [-3.69, 7.44, 34.71], [-1.02, 7.38, 33.5], [-0.05, 5.33, 32.7], [-13.23, 3.19, 32.46], [-3.13, 7.47, 32.43], [-2.15, 5.45, 31.77], [-8.95, 1.32, 48.8], [-7.88, 7.4, 48.26], [-5.54, 1.32, 48.22], [-11.02, 1.32, 47.83], [-9.99, 7.4, 47.09], [-7.36, 7.39, 45.92], [-6.27, 1.32, 45.18], [-11.73, 1.32, 44.97], [-9.48, 7.39, 44.78], [-8.39, 1.31, 44.07], [-5.79, 1.34, 42.79], [-12.4, 1.34, 42.03], [-10.16, 7.4, 41.86], [-7.92, 1.31, 41.69], [-6.83, 7.39, 40.93], [-11.92, 1.34, 39.65], [-10.83, 7.41, 38.89], [-8.59, 1.32, 38.72], [-6.35, 7.39, 38.55], [-12.96, 7.39, 37.8], [-10.36, 7.39, 36.51], [-9.27, 1.3, 35.77], [-7.02, 7.42, 35.56], [-12.48, 7.36, 35.39], [-11.39, 1.28, 34.63], [-8.75, 1.31, 33.42], [-7.77, 7.47, 32.49], [-5.57, 5.51, 32.49], [-10.88, 1.3, 32.28], [-9.93, 7.38, 31.65], [-1.26, 3.35, 48.8], [-0.18, 1.32, 48.26], [-13.24, 3.34, 48.22], [-3.33, 3.35, 47.83], [-2.29, 1.32, 47.09], [-15.05, 1.32, 45.92], [-13.96, 3.34, 45.18], [-4.03, 3.34, 44.97], [-1.78, 1.32, 44.78], [-0.7, 3.34, 44.07], [-13.49, 3.37, 42.79], [-4.7, 3.36, 42.03], [-2.46, 1.32, 41.86], [-0.22, 3.34, 41.69], [-14.53, 1.31, 40.93], [-4.23, 3.37, 39.65], [-3.14, 1.34, 38.89], [-0.9, 3.35, 38.72], [-14.05, 1.31, 38.55], [-5.27, 1.31, 37.8], [-2.66, 1.36, 36.52], [-1.57, 3.35, 35.73], [-14.71, 1.3, 35.58], [-4.78, 1.36, 35.41], [-3.71, 3.39, 34.62], [-1.04, 3.35, 33.39], [-0.01, 1.23, 32.62], [-13.16, 7.25, 32.44], [-3.21, 3.4, 32.19], [-2.15, 1.33, 31.78]], "largest_force_eV_per_A": 0.072}, "notes_on_the_results": {"warnings": ["Bi₂Al₄O₉'s bare levels, and so the dipole, are those of its partly filled plane, and may be far from a real surface's. So may the line-up, where the crystals hardly bond."]}, "run_times": ["structure search with the learned potential PET-MAD and D3 (360 atoms): 2,209 s on 16 vCPUs (AMD EPYC).", "r²SCAN+rVV10 potentials and edges of a bulk crystal in our DFT code, 2 runs (5 to 30 atoms): 5 to 7 s each on 16 vCPUs (AMD EPYC).", "HSE06 band edges of a bulk crystal in our DFT code (30 atoms): 16 s on 60 vCPUs (AMD EPYC).", "HSE06 band edges of a bulk crystal in our DFT code (5 atoms): 8 s on 16 vCPUs (AMD EPYC).", "r²SCAN+rVV10 relaxation of a slab in our DFT code, 3 runs (120 to 360 atoms): 130 to 2,284 s each on 16 vCPUs (AMD EPYC).", "r²SCAN+rVV10 single point of a slab in our DFT code (360 atoms): 642 s on 60 vCPUs (Intel Xeon).", "r²SCAN+rVV10 single point of a slab in our DFT code, 2 runs (120 to 240 atoms): 129 to 165 s each on 16 vCPUs (AMD EPYC)."]}